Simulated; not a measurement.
{"formula": "Sr3Gd4O9", "space_group": "R3", "property": "surface energy and band edges", "of": {"face": "(1 0 -1 1)", "terminations": ["O, with SrO at 0.31 Å beneath it as cut", "O, with Sr at 0.17 Å beneath it as cut"]}, "method": {"name": "r²SCAN on a slab", "program": "dft"}, "notes": ["The cut breaks 11.4 Gd–O (2.25 to 2.59 Å) and 7.6 Sr–O (2.50 to 2.72 Å) bonds per nm², for the two new faces together.", "The slab's two sides differ, so its energy and stress are their means, and any pair of numbers is in the order of the terminations.", "The slab is bare and stoichiometric. A learned potential (PET-OMat, with Tb for Gd) chose its cut.", "The remaining notes are on the crystal's structure and ground state.", "The gap in r²SCAN is typically 20 to 30% too narrow, by our tests.", "r²SCAN can choose the wrong magnetic order, or give one to a crystal that really has none."], "caution": "Some of these results are doubtful; see the notes after them.", "values": {"mean_surface_energy_J_per_m2": null, "ionisation_energy_eV": null, "electron_affinity_eV": null}, "structure": {"cell": {"a": 6.008, "c": 25.688}, "sites": [["Sr", "3a", 0, 0, 0], ["Sr", "3a", 0, 0, 0.1771], ["Sr", "3a", 0, 0, 0.5693], ["Gd", "3a", 0, 0, 0.3076], ["Gd", "3a", 0, 0, 0.4333], ["Gd", "3a", 0, 0, 0.7433], ["Gd", "3a", 0, 0, 0.8717], ["O", "9b", 0.0201, 0.6239, 0.0361], ["O", "9b", 0.0665, 0.3369, 0.9226], ["O", "9b", 0.0713, 0.732, 0.4825]], "relaxed_in": "r²SCAN", "starting_structure": "a guess, made by putting other elements into a known structure and scaling its cell", "slab": {"atoms": 48, "thickness_A": 15.3, "surface_cell": {"a": 6.01, "b": 9.24, "gamma": 109.0}}}, "ground_state": {"method": "r²SCAN", "program": "dft", "energy_above_hull_meV_per_atom": 75, "magnetic_order": "ferrimagnetic", "kind_of_order_is_decided_in_this_method": false}, "notes_on_the_results": {"notes": ["Those differ slightly, which adds to the error of any difference between the runs, and can by itself fail a check.", "As cut, the slab has an electric field inside, from a polar cut or from charge that passes between its sides, and it wasn't relaxed. Another termination of this face needn't have one. Such a field tilts a slab's levels, and makes its energy depend on its thickness. So its figures are unreliable, and none is given as a value.", "The remaining notes are on the crystal's structure and ground state.", "The magnetic order is undecided, since the lowest states are too close to rank with confidence. Its opposed Gd moments are equal, as in an antiferromagnet, and it counts as ferrimagnetic only because no symmetry relates their sites."], "on_the_method": {"known_error": "None applies, since it gives no value."}}, "run_times": {"this_property": ["The learned potential PET-OMat, first guess at the structure, which DFT may not use (16 atoms): 12 s on 4 vCPUs (AMD EPYC).", "The learned potential PET-OMat, screening and relaxations of candidate slabs, 6 runs (at most 96 atoms): from 81 s (1 face) to 8.1 min (16 faces) on 16 vCPUs, summing to 23 min.", "r²SCAN single point, 22 runs (spin-polarised): from 33 s (48 atoms, 8 k-points, cell with vacuum) to 18 min (80 atoms, 45 k-points, cell with vacuum) on 16 vCPUs (AMD EPYC), summing to 2.2 h.", "r²SCAN single point, 6 runs (16 atoms, spin-polarised): from 49 s (48 k-points) to 62 s (56 k-points) on 4 vCPUs (AMD EPYC), summing to 5.8 min.", "r²SCAN single point, 3 runs (27 k-points, spin-polarised, cell with vacuum): from 14 min (128 atoms) to 30 min (160 atoms) on 32 vCPUs (Intel Xeon), summing to 64 min.", "r²SCAN single point, 2 runs (48 atoms, spin-polarised, cell with vacuum): 4.0 min (16 k-points) and 17 min (81 k-points) on 16 vCPUs (AMD EPYC).", "r²SCAN relaxation in a fixed cell, 3 runs (spin-polarised, cell with vacuum): from 2.1 min (48 atoms, 6 k-points, 10 steps) to 10 min (80 atoms, 24 k-points, 5 steps) on 16 vCPUs (AMD EPYC), summing to 17 min.", "r²SCAN single point with band energies (80 atoms, 45 k-points, bands at 17 k-points, spin-polarised, cell with vacuum): 19 min on 16 vCPUs (AMD EPYC).", "r²SCAN single point with band energies, 2 runs (16 atoms, bands at 1 k-point, spin-polarised): 20 s (32 k-points) and 21 s (25 k-points) on 4 vCPUs (AMD EPYC).", "HSE06 single point with band energies (16 atoms, 25 k-points, bands at 1 k-point, spin-polarised): 46 s on 16 vCPUs (AMD EPYC).", "HSE06 single point (48 atoms, 8 k-points, spin-polarised, cell with vacuum): 11 min on 16 vCPUs (Intel Xeon).", "Together these used 95 vCPU-hours.", "These runs were for 9 cuts of its faces together."]}}